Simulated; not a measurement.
{"material": "R-3m CuInO₂(01-12) on I4/mcm TlInSe₂(110)", "family": "junctions of semiconductors and insulators", "design": {"substrate": "TlInSe2", "film": "CuInO2", "fit": 1}, "method": "One abrupt interface between two stoichiometric slabs in vacuum, at 0 K, with the film strained to the substrate. Indices are on the axes of each space group's standard setting. Each crystal was relaxed beforehand in r²SCAN+rVV10 in VASP. The learned potential PET-MAD ranked its faces and endings, and with D3 chose the arrangement, and but for magnetic metals and some other magnets set the film's thinning and inner displacements and each slab's far face, which DFT holds as they are. r²SCAN+rVV10 in our DFT code (PAW, 480 eV, dipole correction) relaxed up to 6 Å on each side of the interface, and the same atoms of each slab alone, for up to three pairs of endings. The values are those of the pair with the highest work of separation less the cost of its two cuts, which is the potential's less what the bare slabs gain in DFT. Band edges are those of the unstrained bulk crystals in HSE06, plus any spin–orbit shift, lined up by the atoms' potentials in each slab's middle, and followed to the interface along any field there. The spin–orbit shifts of TlInSe₂ are HSE06's own, on that build. They're how far the whole zone's edges move, against the mean potential, when the coupling is turned on. The spin–orbit shifts of CuInO₂ are from r²SCAN in VASP.", "check_against_measurements": {"summary": "The valence offsets were compared with published measurements on 103 pairs, whatever face was measured, and the conduction offsets on 40, many of them derived from measured gaps. They were 0.91 and 0.93 eV off (root mean square). Half of the valence offsets were within 0.38 eV, but 19 missed by over 1 eV, and the worst by 3.9 eV. Sorted afterwards, those with a face that is said to be made neutral by a partly filled plane, or with a warning of a field, did no better than predicting no change, and those with a gap of over 6 eV were about 1.2 eV off. The work and the dipole are unchecked. About a fifth of the library was added after this comparison: most of its magnets, ordered alloys and semimetals, every crystal of over 24 atoms, and those with Pr, Nd or a noble gas.", "properties": {"valence offset": {"bar": "missed, with a mean error in a change of 0.92 eV, against a bar of 0.35 and 1.76 for predicting no change", "least_change_taken_as_resolved": "0.95 eV"}, "conduction offset": {"bar": "missed, with a mean error in a change of 0.70 eV, against a bar of 0.35 and 1.42 for predicting no change", "least_change_taken_as_resolved": "0.95 eV"}}}, "known_limit": "Our DFT code often warns that a k-mesh, which is shifted off Γ, lacks the crystal's symmetry. For 107 bulk crystals with that warning, the HSE06 gaps were within 0.1 eV of VASP's. Its effect on the slabs is untested.", "warnings": ["Nothing tests how far the two crystals would react in time, or whether this interface could be grown. Other faces, endings or oxygen contents can give very different values."], "caution": "Some of these results are doubtful; see the notes after them.", "substrate": {"formula": "TlInSe2", "space_group": "I4/mcm", "lattice_lengths_A": [8.07, 8.07, 6.866], "face": "(110)", "cells_in_the_ending": 1, "outer_planes_before_relaxing": "Tl, Se at 0.9 Å, In₂Se₂ at 2.9 Å (the cut goes through a plane of Tl₂, and leaves it partly filled, with Tl)", "on_the_relaxed_bare_face": "each element's outermost atom lies at a depth of 0.0 Å for Tl, 0.5 Å for Se and 2.5 Å for In", "hse06_gap_eV": 0.9, "r2scan_rvv10_gap_without_spin_orbit_coupling_eV": 0.93, "spin_orbit_coupling_included": true, "bare_ionisation_energy_eV": 4.58, "bare_electron_affinity_eV": 3.68}, "film": {"formula": "CuInO2", "space_group": "R-3m", "lattice_lengths_A": [3.299, 3.299, 17.358], "face": "(01-12)", "cells_in_the_ending": 1, "outer_planes_before_relaxing": "O, CuIn at 0.6 Å, O at 1.1 Å, O at 2.7 Å", "on_the_relaxed_bare_face": "each element's outermost atom lies at a depth of 0.0 Å for O, 0.7 Å for Cu and 0.7 Å for In", "note": "The lattice lengths are the unstrained crystal's, and the bare levels the strained film's.", "hse06_gap_eV": 1.68, "r2scan_rvv10_gap_without_spin_orbit_coupling_eV": 0.66, "spin_orbit_coupling_included": true, "bare_ionisation_energy_eV": 5.83, "bare_electron_affinity_eV": 4.15}, "fit": "2 cells of CuInO₂(01-12) on 1 of TlInSe₂(110), with [20-2-1] along [1-1-1], in 39.2 Å² and 104 atoms; the film is strained by +1.5% and −4.0% in the plane and +2.2% along its normal", "values": {"valence_offset_eV": -0.36, "conduction_offset_eV": 0.42, "work_of_separation_J_per_m2": 0.61, "shortest_distance_across_A": 2.86, "interface_dipole_eV": 0.89, "alignment": "straddling (type I), with the lower conduction edge in TlInSe₂ and the higher valence edge in TlInSe₂"}, "standard_errors": {}, "definitions": {"valence_offset_eV": "The film's valence edge less the substrate's.", "conduction_offset_eV": "The film's conduction edge less the substrate's.", "work_of_separation_J_per_m2": "The energy to part the interface into two relaxed slabs, with the film still strained.", "shortest_distance_across_A": "The shortest distance between an atom of the substrate and one of the film.", "interface_dipole_eV": "How far joining raises the film's levels against the substrate's, from where a common vacuum level puts them."}, "search": ["the learned potential PET-MAD, with D3's dispersion, relaxed 32 placings, and has a work of separation of 0.61 J/m² for this one", "TlInSe₂ ends, before relaxing and in one cell of its face, in Tl, Se at 0.9 Å, In₂Se₂ at 2.9 Å (the cut goes through a plane of Tl₂, and leaves it partly filled, with Tl)", "CuInO₂ ends, before relaxing and in one cell of its face, in O, CuIn at 0.6 Å, O at 1.1 Å, O at 2.7 Å"], "other_endings": [], "bonding": "shortest distance across 2.86 Å (Cu–Tl, the film's atom first); contacts within 1.17 times their covalent radii and 0.7 Å of both atoms' shortest: Cu–Tl 5.1 per nm² at 2.86–2.88 Å, In–Se 2.6 per nm² at 2.94 Å, In–Tl 2.6 per nm² at 3.16 Å", "structure": {"cell_A": [[6.66, 0.0, 0.0], [-3.12, 5.884, 0.0], [0.0, 0.0, 60.48]], "symbols": "Tl Se In In Se Se Se Tl Tl Se In In Se Se Se Tl Tl Se In In Se Se Se Tl Tl Se In In Se Se Se Tl O Cu In O O Cu In O O Cu In O O Cu In O O Cu In O O Cu In O O Cu In O O Cu In O O Cu In O O Cu In O O Cu In O O Cu In O O Cu In O O Cu In O O Cu In O O Cu In O O Cu In O O Cu In O", "substrate_atoms": 32, "positions_from_the_learned_potential_A": [[2.64, 4.36, 6.8], [4.22, 1.46, 7.31], [3.25, 0.06, 9.28], [-1.49, 2.87, 9.29], [-2.4, 5.35, 9.31], [1.04, 3.47, 9.32], [4.21, 1.46, 11.28], [0.88, 1.47, 12.18], [2.65, 4.41, 12.18], [-0.68, 4.41, 13.05], [-1.56, 2.94, 15.03], [3.33, -0.0, 15.03], [2.52, 2.49, 15.03], [5.91, 0.45, 15.03], [-0.68, 4.41, 17.01], [2.65, 4.41, 17.88], [0.88, 1.47, 17.88], [4.21, 1.47, 18.76], [3.33, -0.0, 20.74], [5.1, 2.94, 20.74], [-2.37, 5.43, 20.74], [1.02, 3.39, 20.74], [4.21, 1.47, 22.72], [0.88, 1.47, 23.59], [2.65, 4.41, 23.59], [-0.64, 4.39, 24.55], [-1.54, 2.94, 26.53], [0.32, 5.84, 26.49], [2.56, 2.45, 26.35], [5.97, 0.48, 26.59], [-0.67, 4.4, 28.49], [1.27, 1.9, 28.87], [1.8, 0.09, 53.68], [1.69, 3.9, 53.0], [-1.47, 4.0, 53.0], [3.19, 4.8, 52.47], [-1.23, 4.11, 50.86], [1.77, 2.05, 50.22], [3.53, 4.99, 50.31], [3.23, 2.94, 49.65], [-2.66, 5.24, 48.17], [1.9, 0.23, 47.54], [3.67, 3.17, 47.54], [1.79, 4.04, 46.92], [4.03, 3.34, 45.4], [-1.19, 4.21, 44.77], [2.15, 4.21, 44.77], [1.83, 2.14, 44.14], [2.5, 4.37, 42.62], [-2.71, 5.25, 42.0], [2.18, 2.3, 42.0], [1.86, 0.23, 41.37], [2.53, 2.47, 39.85], [3.98, 3.35, 39.22], [2.21, 0.4, 39.22], [-1.23, 4.21, 38.59], [1.0, 3.51, 37.07], [2.45, 4.39, 36.45], [-0.88, 4.38, 36.45], [-1.2, 2.31, 35.82], [-0.44, 4.6, 34.34], [2.57, 2.56, 33.66], [-2.31, 5.49, 33.69], [4.03, 3.44, 33.05], [-1.85, 5.76, 31.59], [1.23, 3.71, 31.14], [4.48, 3.66, 30.89], [4.2, 1.64, 30.3], [0.24, 3.03, 53.68], [3.25, 0.96, 53.0], [0.09, 1.06, 53.0], [4.75, 1.86, 52.47], [0.33, 1.17, 50.86], [0.21, 4.99, 50.22], [5.09, 2.04, 50.31], [1.67, 5.88, 49.65], [-1.1, 2.3, 48.17], [0.34, 3.17, 47.54], [5.23, 0.22, 47.54], [3.35, 1.1, 46.92], [5.59, 0.39, 45.4], [0.37, 1.27, 44.77], [3.71, 1.26, 44.77], [0.27, 5.08, 44.14], [4.06, 1.43, 42.62], [-1.15, 2.31, 42.0], [0.62, 5.24, 42.0], [0.3, 3.17, 41.37], [0.97, 5.41, 39.85], [5.54, 0.41, 39.22], [0.65, 3.34, 39.22], [0.33, 1.27, 38.59], [2.56, 0.57, 37.07], [4.01, 1.45, 36.45], [0.68, 1.44, 36.45], [-2.76, 5.25, 35.82], [1.13, 1.67, 34.34], [1.01, 5.47, 33.7], [-0.76, 2.55, 33.69], [5.58, 0.48, 33.09], [-0.29, 2.78, 31.6], [2.78, 0.78, 31.09], [5.93, 0.65, 30.96], [2.65, 4.54, 30.35]], "relaxed_positions_A": [[2.64, 4.36, 6.8], [4.22, 1.46, 7.31], [3.25, 0.06, 9.28], [-1.49, 2.87, 9.29], [-2.4, 5.35, 9.31], [1.04, 3.47, 9.32], [4.21, 1.46, 11.28], [0.88, 1.47, 12.18], [2.65, 4.41, 12.18], [-0.68, 4.41, 13.05], [-1.56, 2.94, 15.03], [3.33, 0.0, 15.03], [2.52, 2.49, 15.03], [5.91, 0.45, 15.03], [-0.68, 4.41, 17.01], [2.65, 4.41, 17.88], [0.88, 1.47, 17.88], [4.21, 1.47, 18.76], [3.33, 0.0, 20.74], [5.1, 2.94, 20.74], [-2.37, 5.43, 20.74], [1.02, 3.39, 20.74], [4.21, 1.47, 22.72], [0.88, 1.47, 23.59], [2.65, 4.41, 23.59], [-0.65, 4.39, 24.51], [-1.55, 2.91, 26.49], [0.28, 5.84, 26.47], [2.55, 2.45, 26.34], [5.94, 0.44, 26.54], [-0.7, 4.39, 28.45], [1.31, 1.95, 28.93], [1.82, 0.1, 53.67], [1.71, 3.91, 52.99], [-1.46, 4.01, 52.98], [3.21, 4.81, 52.46], [-1.22, 4.12, 50.85], [1.79, 2.06, 50.21], [3.55, 5.0, 50.3], [3.25, 2.95, 49.63], [-2.65, 5.25, 48.16], [1.92, 0.24, 47.53], [3.69, 3.18, 47.53], [1.81, 4.05, 46.91], [4.04, 3.35, 45.38], [-1.17, 4.22, 44.76], [2.16, 4.22, 44.76], [1.84, 2.15, 44.13], [2.52, 4.38, 42.61], [-2.7, 5.26, 41.98], [2.2, 2.31, 41.98], [1.88, 0.24, 41.36], [2.55, 2.48, 39.84], [4.0, 3.36, 39.21], [2.23, 0.41, 39.21], [-1.21, 4.22, 38.58], [1.02, 3.52, 37.06], [2.47, 4.4, 36.44], [-0.86, 4.39, 36.43], [-1.18, 2.32, 35.81], [-0.43, 4.6, 34.32], [2.57, 2.56, 33.64], [-2.3, 5.49, 33.68], [4.04, 3.44, 33.03], [-1.84, 5.76, 31.57], [1.23, 3.74, 31.15], [4.48, 3.67, 30.89], [4.21, 1.64, 30.28], [0.26, 3.04, 53.67], [3.27, 0.97, 52.99], [0.1, 1.07, 52.98], [4.77, 1.87, 52.46], [0.34, 1.18, 50.85], [0.23, 5.0, 50.21], [5.11, 2.05, 50.3], [1.69, 5.89, 49.63], [-1.09, 2.31, 48.16], [0.36, 3.18, 47.53], [5.25, 0.23, 47.53], [3.37, 1.11, 46.91], [5.6, 0.4, 45.38], [0.39, 1.28, 44.76], [3.72, 1.27, 44.76], [0.28, 5.09, 44.13], [4.08, 1.44, 42.61], [-1.14, 2.32, 41.98], [0.64, 5.25, 41.98], [0.32, 3.18, 41.36], [0.99, 5.42, 39.84], [5.56, 0.42, 39.21], [0.67, 3.35, 39.21], [0.35, 1.28, 38.58], [2.58, 0.58, 37.06], [4.03, 1.46, 36.44], [0.7, 1.45, 36.43], [-2.74, 5.26, 35.81], [1.13, 1.67, 34.32], [1.01, 5.47, 33.67], [-0.76, 2.55, 33.68], [5.59, 0.49, 33.08], [-0.28, 2.78, 31.58], [2.81, 0.77, 31.08], [5.94, 0.66, 30.96], [2.65, 4.54, 30.34]], "largest_force_eV_per_A": 0.029}, "notes_on_the_results": {"warnings": ["TlInSe₂'s bare levels, and so the dipole, are those of its partly filled plane, and may be far from a real surface's. So may the line-up, where the crystals hardly bond.", "The comparison with measurements had no search of the whole zone, and took every spin–orbit shift from r²SCAN, so it doesn't test how the edges of TlInSe₂ are found here."]}, "run_times": ["structure search with the learned potential PET-MAD and D3 (104 atoms): 293 s on 16 vCPUs (AMD EPYC).", "r²SCAN+rVV10 potentials and edges of a bulk crystal in our DFT code, 2 runs (4 to 8 atoms): 5 to 6 s each on 16 vCPUs (AMD EPYC).", "HSE06 band edges of a bulk crystal in our DFT code, 2 runs (4 to 8 atoms): 9 to 34 s each on 16 vCPUs (AMD EPYC, Intel Xeon).", "r²SCAN+rVV10 relaxation of a slab in our DFT code, 3 runs (32 to 104 atoms): 63 to 1,006 s each on 16 vCPUs (Intel Xeon).", "r²SCAN+rVV10 single point of a slab in our DFT code, 3 runs (32 to 104 atoms): 25 to 212 s each on 16 vCPUs (AMD EPYC, Intel Xeon).", "HSE06 band edges of TlInSe₂, at listed points and over the zone, in our DFT code (8 atoms): 14 s on 16 vCPUs (AMD EPYC).", "HSE06 band edges of TlInSe₂ over the zone, without and with spin–orbit coupling, each started from r²SCAN, in our DFT code (8 atoms): 82 s on 16 vCPUs (Intel Xeon).", "HSE06 band edges of CuInO₂, at listed points and over the zone, in our DFT code (4 atoms): 18 s on 16 vCPUs (Intel Xeon)."]}